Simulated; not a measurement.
{"material": "P6₃/mmc MoS₂(0001) on Pca2₁ CoAsS(120)", "family": "junctions of semiconductors and insulators", "design": {"substrate": "CoAsS", "film": "MoS2", "fit": 1}, "method": "One abrupt interface between two stoichiometric slabs in vacuum, at 0 K, with the film strained to the substrate. Indices are on the axes of each space group's standard setting. Each crystal was relaxed beforehand in r²SCAN+rVV10 in VASP. The learned potential PET-MAD ranked its faces and endings, and with D3 chose the arrangement, and but for magnetic metals and some other magnets set the film's thinning and inner displacements and each slab's far face, which DFT holds as they are. r²SCAN+rVV10 in our DFT code (PAW, 480 eV, dipole correction) relaxed up to 6 Å on each side of the interface, and the same atoms of each slab alone, for up to three pairs of endings. The values are those of the pair with the highest work of separation less the cost of its two cuts, which is the potential's less what the bare slabs gain in DFT. Band edges are those of the unstrained bulk crystals in HSE06, plus any spin–orbit shift from r²SCAN in VASP, lined up by the atoms' potentials in each slab's middle, and followed to the interface along any field there.", "check_against_measurements": {"summary": "The valence offsets were compared with published measurements on 103 pairs, whatever face was measured, and the conduction offsets on 40, many of them derived from measured gaps. They were 0.91 and 0.93 eV off (root mean square). Half of the valence offsets were within 0.38 eV, but 19 missed by over 1 eV, and the worst by 3.9 eV. Sorted afterwards, those with a face that is said to be made neutral by a partly filled plane, or with a warning of a field, did no better than predicting no change, and those with a gap of over 6 eV were about 1.2 eV off. The work and the dipole are unchecked. About a fifth of the library was added after this comparison: most of its magnets, ordered alloys and semimetals, every crystal of over 24 atoms, and those with Pr, Nd or a noble gas.", "properties": {"valence offset": {"bar": "missed, with a mean error in a change of 0.92 eV, against a bar of 0.35 and 1.76 for predicting no change", "least_change_taken_as_resolved": "0.95 eV"}, "conduction offset": {"bar": "missed, with a mean error in a change of 0.70 eV, against a bar of 0.35 and 1.42 for predicting no change", "least_change_taken_as_resolved": "0.95 eV"}}}, "warnings": ["Nothing tests how far the two crystals would react in time, or whether this interface could be grown. Other faces, endings or oxygen contents can give very different values."], "caution": "Some of these results are doubtful; see the notes after them.", "substrate": {"formula": "CoAsS", "space_group": "Pca2_1", "lattice_lengths_A": [5.544, 5.55, 5.539], "face": "(120)", "cells_in_the_ending": 1, "outer_planes_before_relaxing": "CoS, As₂S at 0.6 Å, Co₂ at 1.5 Å, As₂S₂ at 2.5 Å (the cut goes through a plane of CoAs₂S₂, and leaves it partly filled, with CoS)", "on_the_relaxed_bare_face": "each element's outermost atom lies at a depth of 0.0 Å for S, 0.4 Å for Co and 0.5 Å for As", "hse06_gap_eV": 1.78, "r2scan_rvv10_gap_without_spin_orbit_coupling_eV": 1.12, "spin_orbit_coupling_included": true, "bare_ionisation_energy_eV": 5.74, "bare_electron_affinity_eV": 3.96}, "film": {"formula": "MoS2", "space_group": "P6_3/mmc", "lattice_lengths_A": [3.175, 3.175, 12.402], "face": "(0001)", "cells_in_the_ending": 1, "outer_planes_before_relaxing": "S, Mo at 1.6 Å", "on_the_relaxed_bare_face": "each element's outermost atom lies at a depth of 0.0 Å for S and 1.6 Å for Mo", "note": "The lattice lengths are the unstrained crystal's, and the bare levels the strained film's.", "hse06_gap_eV": 1.45, "r2scan_rvv10_gap_without_spin_orbit_coupling_eV": 1.01, "spin_orbit_coupling_included": true, "bare_ionisation_energy_eV": 5.69, "bare_electron_affinity_eV": 4.24}, "fit": "8 cells of MoS₂(0001) on 1 of CoAsS(120), with [1-100] along [001], in 68.7 Å² and 204 atoms; the film is strained by +0.7% and −2.4% in the plane and +1.1% along its normal", "values": {"valence_offset_eV": 0.12, "conduction_offset_eV": -0.22, "work_of_separation_J_per_m2": 0.32, "shortest_distance_across_A": 2.63, "interface_dipole_eV": 0.06, "alignment": "between types I and II, as the two valence edges are nearly level"}, "standard_errors": {}, "definitions": {"valence_offset_eV": "The film's valence edge less the substrate's.", "conduction_offset_eV": "The film's conduction edge less the substrate's.", "work_of_separation_J_per_m2": "The energy to part the interface into two relaxed slabs, with the film still strained.", "shortest_distance_across_A": "The shortest distance between an atom of the substrate and one of the film.", "interface_dipole_eV": "How far joining raises the film's levels against the substrate's, from where a common vacuum level puts them."}, "search": ["the learned potential PET-MAD, with D3's dispersion, relaxed 32 placings, and has a work of separation of 0.40 J/m² for this one", "CoAsS ends, before relaxing and in one cell of its face, in CoS, As₂S at 0.6 Å, Co₂ at 1.5 Å, As₂S₂ at 2.5 Å (the cut goes through a plane of CoAs₂S₂, and leaves it partly filled, with CoS)", "MoS₂ ends, before relaxing and in one cell of its face, in S, Mo at 1.6 Å"], "other_endings": [], "bonding": "shortest distance across 2.63 Å (S–Co, the film's atom first); contacts within 1.17 times their covalent radii and 0.7 Å of both atoms' shortest: S–Co 1.5 per nm² at 2.63 Å", "structure": {"cell_A": [[5.539, 0.0, 0.0], [0.0, 12.399, 0.0], [0.0, 0.0, 60.48]], "symbols": "S Co As As S Co Co S As S As Co Co As S As S Co Co S As S As Co Co As S As S Co Co S As S As Co Co As S As S Co Co S As S As Co Co As S As S Co Co S As S As Co Co As S As S Co Co S As S As Co Co As S As S Co Co S As S As Co Co As S As S Co Co S As S As Co Co As S As S Co Co S As As Co S S Mo S S Mo S S Mo S S Mo S S Mo S S Mo S S Mo S S Mo S S Mo S S Mo S S Mo S S Mo S S Mo S S Mo S S Mo S S Mo S S Mo S S Mo S S Mo S S Mo S S Mo S S Mo S S Mo S S Mo S S Mo S S Mo S S Mo S S Mo S S Mo S S Mo S S Mo S S Mo S", "substrate_atoms": 108, "positions_from_the_learned_potential_A": [[3.46, 7.25, 6.78], [5.45, 7.91, 7.22], [1.94, 8.9, 7.53], [1.96, 11.44, 7.3], [0.72, 5.93, 7.44], [2.7, 5.72, 8.31], [0.09, 11.59, 8.56], [3.46, 11.46, 9.11], [4.84, 5.23, 9.13], [3.49, 2.22, 9.23], [4.84, 8.38, 9.32], [5.49, 3.01, 9.61], [2.76, 9.31, 9.69], [2.09, 3.95, 9.75], [0.68, 10.12, 9.95], [2.09, 7.1, 9.97], [0.71, 0.9, 9.81], [2.78, 0.62, 10.69], [5.53, 6.78, 10.89], [3.45, 6.49, 11.7], [4.9, 0.32, 11.63], [3.45, 9.65, 11.76], [4.87, 3.44, 11.74], [0.01, 10.47, 12.02], [2.77, 4.38, 12.07], [2.13, 11.44, 12.32], [0.68, 5.2, 12.33], [2.12, 2.15, 12.35], [0.67, 8.32, 12.4], [2.77, 8.05, 13.21], [0.0, 1.84, 13.33], [3.44, 1.56, 14.16], [4.89, 7.75, 14.16], [3.44, 4.69, 14.21], [4.89, 10.88, 14.22], [0.0, 5.52, 14.48], [2.77, 11.82, 14.55], [2.12, 6.46, 14.81], [0.67, 0.25, 14.81], [2.12, 9.59, 14.86], [0.67, 3.38, 14.87], [2.77, 3.09, 15.69], [0.0, 9.29, 15.81], [3.44, 9.0, 16.64], [4.89, 2.79, 16.65], [3.44, 12.13, 16.69], [4.89, 5.92, 16.7], [0.0, 0.56, 16.96], [2.77, 6.86, 17.03], [2.12, 1.5, 17.29], [0.67, 7.69, 17.3], [2.12, 4.63, 17.34], [0.67, 10.82, 17.35], [2.77, 10.53, 18.17], [0.0, 4.33, 18.29], [3.44, 4.04, 19.12], [4.89, 10.23, 19.13], [3.44, 7.17, 19.17], [4.89, 0.96, 19.18], [0.0, 8.0, 19.44], [2.77, 1.9, 19.51], [2.12, 8.94, 19.77], [0.67, 2.73, 19.78], [2.12, 12.07, 19.82], [0.67, 5.86, 19.83], [2.77, 5.58, 20.66], [0.0, 11.77, 20.78], [3.44, 11.49, 21.6], [4.89, 5.28, 21.61], [3.44, 2.21, 21.66], [4.89, 8.4, 21.66], [0.0, 3.04, 21.92], [2.77, 9.34, 21.99], [2.12, 3.99, 22.25], [0.67, 10.18, 22.26], [2.12, 7.11, 22.31], [0.67, 0.9, 22.31], [2.77, 0.62, 23.14], [0.0, 6.81, 23.26], [3.43, 6.54, 24.08], [4.89, 0.31, 24.11], [3.44, 9.66, 24.14], [4.9, 3.43, 24.15], [5.53, 10.48, 24.4], [2.77, 4.39, 24.46], [2.1, 11.42, 24.72], [0.67, 5.21, 24.71], [2.13, 2.14, 24.83], [0.67, 8.37, 24.77], [2.75, 8.08, 25.6], [0.0, 1.84, 25.77], [3.47, 1.56, 26.64], [4.85, 7.76, 26.49], [3.43, 4.74, 26.55], [4.86, 10.93, 26.7], [5.5, 5.55, 26.8], [2.72, 11.86, 26.85], [2.07, 6.49, 27.22], [0.72, 0.25, 27.24], [2.09, 9.65, 27.32], [0.67, 3.4, 27.35], [2.82, 3.23, 27.89], [5.48, 9.16, 28.12], [3.52, 9.0, 29.01], [4.68, 3.39, 29.12], [4.69, 5.93, 28.94], [2.7, 6.99, 29.4], [0.69, 7.66, 29.49], [4.52, 10.23, 53.7], [3.59, 8.68, 52.14], [4.52, 10.23, 50.57], [3.6, 8.68, 47.52], [4.53, 10.23, 45.96], [3.6, 8.68, 44.39], [4.53, 10.23, 41.25], [3.6, 8.68, 39.69], [4.53, 10.23, 38.13], [2.74, 10.18, 35.12], [3.67, 11.74, 33.56], [2.72, 10.21, 31.99], [4.52, 0.93, 53.7], [3.59, 11.78, 52.14], [4.52, 0.93, 50.57], [3.6, 11.78, 47.52], [4.53, 0.93, 45.96], [3.6, 11.78, 44.39], [4.53, 0.93, 41.25], [3.6, 11.78, 39.69], [4.53, 0.93, 38.13], [2.75, 0.9, 35.12], [3.68, 2.44, 33.55], [2.75, 0.89, 31.99], [1.75, 11.78, 53.7], [0.82, 10.23, 52.14], [1.75, 11.78, 50.57], [0.83, 10.23, 47.52], [1.76, 11.78, 45.96], [0.83, 10.23, 44.39], [1.76, 11.78, 41.25], [0.83, 10.23, 39.69], [1.76, 11.78, 38.13], [5.51, 11.74, 35.13], [0.91, 0.88, 33.57], [5.51, 11.74, 31.99], [4.52, 4.03, 53.7], [3.59, 2.48, 52.14], [4.52, 4.03, 50.57], [3.6, 2.48, 47.52], [4.53, 4.03, 45.96], [3.6, 2.48, 44.39], [4.53, 4.03, 41.25], [3.6, 2.48, 39.69], [4.53, 4.03, 38.13], [2.75, 4.01, 35.1], [3.68, 5.54, 33.51], [2.75, 3.97, 31.96], [1.75, 2.48, 53.7], [0.82, 0.93, 52.14], [1.75, 2.48, 50.57], [0.83, 0.93, 47.52], [1.76, 2.48, 45.96], [0.83, 0.93, 44.39], [1.76, 2.48, 41.25], [0.83, 0.93, 39.69], [1.76, 2.48, 38.13], [5.52, 2.45, 35.11], [0.92, 3.99, 33.54], [5.53, 2.42, 32.01], [4.52, 7.13, 53.7], [3.59, 5.58, 52.14], [4.52, 7.13, 50.57], [3.6, 5.58, 47.52], [4.53, 7.13, 45.96], [3.6, 5.58, 44.39], [4.53, 7.13, 41.25], [3.6, 5.58, 39.69], [4.53, 7.13, 38.13], [2.74, 7.08, 35.07], [3.65, 8.64, 33.52], [2.76, 7.08, 31.89], [1.75, 5.58, 53.7], [0.82, 4.03, 52.14], [1.75, 5.58, 50.57], [0.83, 4.03, 47.52], [1.76, 5.58, 45.96], [0.83, 4.03, 44.39], [1.76, 5.58, 41.25], [0.83, 4.03, 39.69], [1.76, 5.58, 38.13], [5.51, 5.55, 35.08], [0.92, 7.09, 33.51], [5.53, 5.53, 31.98], [1.75, 8.68, 53.7], [0.82, 7.13, 52.14], [1.75, 8.68, 50.57], [0.83, 7.13, 47.52], [1.76, 8.68, 45.96], [0.83, 7.13, 44.39], [1.76, 8.68, 41.25], [0.83, 7.13, 39.69], [1.76, 8.68, 38.13], [5.5, 8.62, 35.1], [0.9, 10.2, 33.57], [5.5, 8.69, 32.02]], "relaxed_positions_A": [[3.46, 7.25, 6.78], [5.45, 7.91, 7.22], [1.94, 8.9, 7.53], [1.96, 11.44, 7.3], [0.72, 5.93, 7.44], [2.7, 5.72, 8.31], [0.09, 11.59, 8.56], [3.46, 11.46, 9.11], [4.84, 5.23, 9.13], [3.49, 2.22, 9.23], [4.84, 8.38, 9.32], [5.49, 3.01, 9.61], [2.76, 9.31, 9.69], [2.09, 3.95, 9.75], [0.68, 10.12, 9.95], [2.09, 7.1, 9.97], [0.71, 0.9, 9.81], [2.78, 0.62, 10.69], [5.53, 6.78, 10.89], [3.45, 6.49, 11.7], [4.9, 0.32, 11.63], [3.45, 9.65, 11.76], [4.87, 3.44, 11.74], [0.01, 10.47, 12.02], [2.77, 4.38, 12.07], [2.13, 11.44, 12.32], [0.68, 5.2, 12.33], [2.12, 2.15, 12.35], [0.67, 8.32, 12.4], [2.77, 8.05, 13.21], [0.0, 1.84, 13.33], [3.44, 1.56, 14.16], [4.89, 7.75, 14.16], [3.44, 4.69, 14.21], [4.89, 10.88, 14.22], [0.0, 5.52, 14.48], [2.77, 11.82, 14.55], [2.12, 6.46, 14.81], [0.67, 0.25, 14.81], [2.12, 9.59, 14.86], [0.67, 3.38, 14.87], [2.77, 3.09, 15.69], [0.0, 9.29, 15.81], [3.44, 9.0, 16.64], [4.89, 2.79, 16.65], [3.44, 12.13, 16.69], [4.89, 5.92, 16.7], [0.0, 0.56, 16.96], [2.77, 6.86, 17.03], [2.12, 1.5, 17.29], [0.67, 7.69, 17.3], [2.12, 4.63, 17.34], [0.67, 10.82, 17.35], [2.77, 10.53, 18.17], [0.0, 4.33, 18.29], [3.44, 4.04, 19.12], [4.89, 10.23, 19.13], [3.44, 7.17, 19.17], [4.89, 0.96, 19.18], [0.0, 8.0, 19.44], [2.77, 1.9, 19.51], [2.12, 8.94, 19.77], [0.67, 2.73, 19.78], [2.12, 12.07, 19.82], [0.67, 5.86, 19.83], [2.77, 5.58, 20.66], [0.0, 11.77, 20.78], [3.44, 11.49, 21.6], [4.89, 5.28, 21.61], [3.44, 2.21, 21.66], [4.89, 8.4, 21.66], [0.0, 3.04, 21.92], [2.77, 9.34, 21.99], [2.12, 3.99, 22.25], [0.67, 10.18, 22.26], [2.12, 7.11, 22.31], [0.67, 0.9, 22.31], [2.77, 0.62, 23.14], [0.0, 6.81, 23.26], [3.43, 6.53, 24.07], [4.89, 0.32, 24.11], [3.44, 9.66, 24.14], [4.89, 3.42, 24.15], [5.53, 10.49, 24.41], [2.77, 4.38, 24.46], [2.1, 11.42, 24.72], [0.67, 5.21, 24.7], [2.13, 2.14, 24.82], [0.67, 8.36, 24.77], [2.75, 8.08, 25.61], [0.01, 1.84, 25.78], [3.49, 1.56, 26.62], [4.86, 7.73, 26.48], [3.44, 4.74, 26.53], [4.89, 10.92, 26.7], [5.51, 5.54, 26.81], [2.74, 11.84, 26.86], [2.08, 6.47, 27.21], [0.74, 0.25, 27.24], [2.12, 9.63, 27.33], [0.65, 3.4, 27.33], [2.82, 3.26, 27.9], [5.51, 9.13, 28.11], [3.55, 8.95, 29.0], [4.71, 3.36, 29.15], [4.73, 5.85, 28.97], [2.75, 6.94, 29.38], [0.76, 7.63, 29.5], [4.54, 10.2, 53.94], [3.61, 8.65, 52.38], [4.54, 10.2, 50.81], [3.62, 8.65, 47.76], [4.56, 10.2, 46.2], [3.63, 8.65, 44.63], [4.55, 10.2, 41.5], [3.62, 8.65, 39.93], [4.55, 10.2, 38.37], [2.77, 10.19, 35.22], [3.71, 11.75, 33.66], [2.75, 10.22, 32.1], [4.54, 0.9, 53.94], [3.61, 11.75, 52.38], [4.54, 0.9, 50.81], [3.62, 11.75, 47.76], [4.56, 0.9, 46.2], [3.63, 11.75, 44.63], [4.55, 0.9, 41.5], [3.62, 11.75, 39.93], [4.55, 0.9, 38.37], [2.78, 0.91, 35.21], [3.72, 2.45, 33.63], [2.78, 0.89, 32.08], [1.77, 11.75, 53.94], [0.84, 10.2, 52.38], [1.77, 11.75, 50.81], [0.86, 10.2, 47.76], [1.79, 11.75, 46.2], [0.86, 10.2, 44.63], [1.78, 11.75, 41.5], [0.85, 10.2, 39.93], [1.78, 11.75, 38.37], [5.54, 11.75, 35.23], [0.94, 0.89, 33.66], [5.54, 11.75, 32.09], [4.54, 4.0, 53.94], [3.61, 2.45, 52.38], [4.54, 4.0, 50.81], [3.62, 2.45, 47.76], [4.56, 4.0, 46.2], [3.63, 2.45, 44.63], [4.55, 4.0, 41.5], [3.62, 2.45, 39.93], [4.55, 4.0, 38.37], [2.78, 4.01, 35.18], [3.71, 5.54, 33.6], [2.78, 3.98, 32.04], [1.77, 2.45, 53.94], [0.84, 0.9, 52.38], [1.77, 2.45, 50.81], [0.86, 0.9, 47.76], [1.79, 2.45, 46.2], [0.86, 0.9, 44.63], [1.78, 2.45, 41.5], [0.85, 0.9, 39.93], [1.78, 2.45, 38.37], [5.55, 2.46, 35.21], [0.95, 3.99, 33.63], [5.56, 2.42, 32.09], [4.54, 7.1, 53.94], [3.61, 5.55, 52.38], [4.54, 7.1, 50.81], [3.62, 5.55, 47.76], [4.56, 7.1, 46.2], [3.63, 5.55, 44.63], [4.55, 7.1, 41.5], [3.62, 5.55, 39.93], [4.55, 7.1, 38.37], [2.76, 7.08, 35.16], [3.69, 8.65, 33.64], [2.79, 7.09, 32.01], [1.77, 5.55, 53.94], [0.84, 4.0, 52.38], [1.77, 5.55, 50.81], [0.86, 4.0, 47.76], [1.79, 5.55, 46.2], [0.86, 4.0, 44.63], [1.78, 5.55, 41.5], [0.85, 4.0, 39.93], [1.78, 5.55, 38.37], [5.54, 5.55, 35.17], [0.93, 7.11, 33.6], [5.56, 5.54, 32.06], [1.77, 8.65, 53.94], [0.84, 7.1, 52.38], [1.77, 8.65, 50.81], [0.86, 7.1, 47.76], [1.79, 8.65, 46.2], [0.86, 7.1, 44.63], [1.78, 8.65, 41.5], [0.85, 7.1, 39.93], [1.78, 8.65, 38.37], [5.53, 8.63, 35.2], [0.92, 10.21, 33.67], [5.52, 8.69, 32.11]], "largest_force_eV_per_A": 0.067}, "notes_on_the_results": {"warnings": ["Alone, the slab of CoAsS has states deep in its gap, as a face that isn't fully reconstructed does. Its bare levels, the dipole and the work may therefore be far from a real surface's, and so may the line-up where the crystals hardly bond.", "The joined cell has next to no gap in r²SCAN, so the offsets depend on how the states there are filled.", "The joined cell has rearranged, moving an atom of S in MoS₂ by 1.8 Å, and another search could end elsewhere.", "Alone, the slab of MoS₂ has rearranged, moving an atom of Mo by 1.8 Å, much as in the joined cell. Its bare levels are that slab's, and the work is measured against it."]}, "run_times": ["structure search with the learned potential PET-MAD and D3 (204 atoms): 415 s on 16 vCPUs (AMD EPYC).", "r²SCAN+rVV10 potentials and edges of a bulk crystal in our DFT code, 2 runs (6 to 12 atoms): 5 to 11 s each on 16 vCPUs (Intel Xeon).", "HSE06 band edges of a bulk crystal in our DFT code, 2 runs (6 to 12 atoms): 6 to 16 s each on 16 vCPUs (AMD EPYC).", "r²SCAN+rVV10 relaxation of a slab in our DFT code, 3 runs (96 to 204 atoms): 72 to 3,434 s each on 16 vCPUs (Intel Xeon).", "r²SCAN+rVV10 single point of a slab in our DFT code, 3 runs (96 to 204 atoms): 32 to 462 s each on 16 vCPUs (AMD EPYC, Intel Xeon)."]}